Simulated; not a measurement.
{"title": "Ordered monolayers of R–PO(OH)₂ (R = undec-10-enyl) on bare Ir(111)", "method": "Plane-wave PAW DFT in VASP 6.6.1, at 0 K with no vibrations. rev-vdW-DF2 relaxed the structures, and r²SCAN+rVV10, optB88-vdW and BEEF-vdW are single points on those. The three vdW-DFs use VASP's recommended PAW datasets at 500 eV, and r²SCAN+rVV10 harder ones at 600 eV. The single points have real-space projectors, a dipole correction and on a metal a finer mesh of k-points than the relaxations. Smearing is Gaussian, of 0.15 eV on a metal and otherwise 0.03, and energies are extrapolated to none. At each density, rigid molecules with extended chains were packed from random starts, the learned potential PET-MAD-S with D3 relaxed and varied the best of those, and DFT relaxed the lowest few. The free molecule is the lowest of up to four conformers, with its chain extended. A second search on the potential began from the lowest arrangements of the heads and their protons that it had found with ethyl tails.", "known_errors": "This kind of calculation missed our marks against measured monolayers, each of which was compared at its measured density, or else at the one with the lowest energy per molecule. For 33 layers the change of work function was off by 0.5 to 0.6 eV (69 to 87%, by the functional), mostly too negative, which is about as poor as guessing one value. Only 8 of those were measured from a clean face, and there rev-vdW-DF2 was off by 0.4 eV (56%). The tilts of 22 were off by 23° (109%), mostly too large. The thicknesses of 13 were off by 18%, and the densities of 18 by 19%, both mostly too small. The energies are unchecked. A second, harder search of 55 random layers found a packing over 0.1 eV lower for 3 of them, by up to 0.3 eV (16%). It moved their changes of work function, which depend strongly on the packing, by about 0.14 eV (12%) on average, and by up to 1.6 eV. Finer k-points moved 16 layers' energies by at most 0.02 eV (0.3% on average). The layer is a perfect crystal with at most three molecules in its cell, on a flat face. So small a cell can space the heads unevenly, which overstates a layer's crowding. A real layer has disordered chains, domains and pinholes, and may rebuild the face, as thiolates do on Cu, Ag and Au by binding adatoms. The search started from the stated form of the head, with acidic protons free to move, so another form may be lower. No barrier to forming the layer, or to its falling apart, was calculated. The energies leave out the entropy that a gas loses on binding, and any solvent, so they don't by themselves say which density forms. ", "face": {"name": "bare Ir(111)", "made": "The slab was cut from the bulk crystal, with 4 atomic layers. The lowest 2 are held at the bulk's places. It keeps the lattice constants of r²SCAN+rVV10, and was relaxed again in each layer's own cell."}, "molecule": {"formula": "C₁₁H₂₃O₃P", "smiles": "OP(=O)(O)CCCCCCCCCC=C", "R": "undec-10-enyl"}, "equation": "R–PO(OH)₂ → RPO₃H* + ½ H₂", "notation": "* marks what is on the face, and a negative energy is downhill from the clean face and the gas. A tilt is from the face's normal, and the thickness runs from the clean face's highest atom to each molecule's highest, both other than H, and is averaged over the cell's molecules. The change of work function is that of the vacuum level over the face, against that under the slab.", "layers": [{"molecules_per_nm²": 5.24, "area_per_molecule_Å²": 19.1, "molecules_in_the_cell": 1, "k_points": "10×10", "energy_of_the_equation_per_molecule_eV": {"rev-vdW-DF2": -2.02, "r²SCAN+rVV10": -2.28, "optB88-vdW": -2.46, "BEEF-vdW": -1.25}, "energy_per_area_in_rev-vdW-DF2_eV_per_nm²": -10.6, "change_of_work_function_eV": {"rev-vdW-DF2": -2.35, "r²SCAN+rVV10": -2.29, "optB88-vdW": -2.29, "BEEF-vdW": -2.15}, "work_function_of_the_clean_slab_eV": {"rev-vdW-DF2": 5.79, "r²SCAN+rVV10": 5.64, "optB88-vdW": 5.77, "BEEF-vdW": 5.72}, "tilt_of_each_tail_degrees": [19], "thickness_Å": 16.2, "gauche_bonds_within_the_cell's_tails": 0, "each_molecule's_bonds_to_the_face_Å": ["O–Ir 2.15, O–Ir 2.16"], "packings_relaxed_with_the_potential": 201, "DFT's_other_packings_above_it_eV_per_molecule": [0.03, 0.1]}, {"molecules_per_nm²": 4.49, "area_per_molecule_Å²": 22.3, "molecules_in_the_cell": 2, "k_points": "5×9", "energy_of_the_equation_per_molecule_eV": {"rev-vdW-DF2": -2.06, "r²SCAN+rVV10": -2.36, "optB88-vdW": -2.5, "BEEF-vdW": -1.26}, "energy_per_area_in_rev-vdW-DF2_eV_per_nm²": -9.3, "change_of_work_function_eV": {"rev-vdW-DF2": -2.37, "r²SCAN+rVV10": -2.33, "optB88-vdW": -2.32, "BEEF-vdW": -2.18}, "work_function_of_the_clean_slab_eV": {"rev-vdW-DF2": 5.78, "r²SCAN+rVV10": 5.64, "optB88-vdW": 5.77, "BEEF-vdW": 5.72}, "tilt_of_each_tail_degrees": [39, 42], "thickness_Å": 13.8, "gauche_bonds_within_the_cell's_tails": 0, "each_molecule's_bonds_to_the_face_Å": ["O–Ir 2.20, O–Ir 2.25", "O–Ir 2.14, O–Ir 2.16"], "packings_relaxed_with_the_potential": 236, "DFT's_other_packings_above_it_eV_per_molecule": [0.05, 0.18]}, {"molecules_per_nm²": 3.93, "area_per_molecule_Å²": 25.5, "molecules_in_the_cell": 1, "k_points": "8×9", "energy_of_the_equation_per_molecule_eV": {"rev-vdW-DF2": -2.08, "r²SCAN+rVV10": -2.32, "optB88-vdW": -2.53, "BEEF-vdW": -1.43}, "energy_per_area_in_rev-vdW-DF2_eV_per_nm²": -8.2, "change_of_work_function_eV": {"rev-vdW-DF2": -1.86, "r²SCAN+rVV10": -1.82, "optB88-vdW": -1.81, "BEEF-vdW": -1.7}, "work_function_of_the_clean_slab_eV": {"rev-vdW-DF2": 5.78, "r²SCAN+rVV10": 5.63, "optB88-vdW": 5.77, "BEEF-vdW": 5.71}, "tilt_of_each_tail_degrees": [48], "thickness_Å": 12.6, "gauche_bonds_within_the_cell's_tails": 0, "each_molecule's_bonds_to_the_face_Å": ["O–Ir 2.15, O–Ir 2.18"], "packings_relaxed_with_the_potential": 236, "DFT's_other_packings_above_it_eV_per_molecule": [0.02, 0.1, 0.1]}], "between_the_densities": {"molecules_per_nm²_with_the_lowest_energy_per_molecule": {"rev-vdW-DF2": 3.93, "r²SCAN+rVV10": 4.49, "optB88-vdW": 3.93, "BEEF-vdW": 3.93}, "one_density_is_within_0.05_eV_of_the_lowest_in_every_method": true, "energy_of_each_added_molecule_eV": {"from 3.93 to 4.49 per nm²": {"rev-vdW-DF2": -1.9, "r²SCAN+rVV10": -2.6, "optB88-vdW": -2.3, "BEEF-vdW": -0.1}, "from 4.49 to 5.24 per nm²": {"rev-vdW-DF2": -1.7, "r²SCAN+rVV10": -1.8, "optB88-vdW": -2.2, "BEEF-vdW": -1.2}}, "note": "An added molecule's energy is a small difference between two layers, which magnifies their errors several times."}, "structure_of_one_layer": {"molecules_per_nm²": 4.49, "cell_Å": [[-9.488, -2.348, 0.0], [0.0, -4.695, 0.0], [0.0, 0.0, 42.0]], "atoms_Å": ["Ir -2.71 -3.13 1.00 held", "Ir -1.36 -3.91 3.21 held", "Ir 0.01 -4.69 5.44", "Ir -8.15 -3.12 7.62", "Ir 0.00 -3.13 1.00 held", "Ir -8.13 -6.26 3.21 held", "Ir -6.77 -2.35 5.45", "Ir -5.42 -3.13 7.68", "Ir -1.36 -0.78 1.00 held", "Ir 0.00 -1.57 3.21 held", "Ir -8.13 -4.69 5.43", "Ir -6.77 -5.47 7.60", "Ir -6.78 -5.48 1.00 held", "Ir -5.42 -1.57 3.21 held", "Ir -4.07 -2.35 5.43", "Ir -2.69 -3.14 7.59", "Ir -8.13 -3.13 1.00 held", "Ir -6.78 -3.91 3.21 held", "Ir -5.41 -4.69 5.47", "Ir -4.04 -5.48 7.67", "Ir -5.42 -3.13 1.00 held", "Ir -4.07 -3.91 3.21 held", "Ir -2.72 -4.70 5.41", "Ir -1.38 -0.78 7.57", "Ir -4.07 -5.48 1.00 held", "Ir -2.71 -1.57 3.21 held", "Ir -1.35 -2.35 5.41", "Ir -0.04 -3.13 7.64", "O -3.87 -0.93 9.91", "P -4.21 -2.31 10.50", "O -5.43 -3.00 9.87", "O -2.93 -3.25 10.37", "C -4.40 -2.14 12.30", "C -5.56 -1.30 12.84", "C -5.45 -1.07 14.36", "C -6.58 -0.21 14.92", "C -6.45 0.12 16.41", "C -7.59 1.01 16.92", "C -7.47 1.40 18.39", "C -8.63 2.27 18.87", "C -8.52 2.66 20.35", "C -9.66 3.51 20.81", "C -10.52 3.19 21.79", "H -3.20 -4.23 10.27", "H -3.44 -1.70 12.63", "H -4.42 -3.16 12.71", "H -5.60 -0.34 12.31", "H -6.52 -1.81 12.61", "H -5.41 -2.04 14.89", "H -4.48 -0.57 14.57", "H -6.63 0.74 14.36", "H -7.55 -0.71 14.75", "H -6.42 -0.82 17.00", "H -5.49 0.62 16.60", "H -8.56 0.49 16.76", "H -7.64 1.93 16.30", "H -7.40 0.49 19.01", "H -6.52 1.95 18.55", "H -9.59 1.73 18.71", "H -8.69 3.18 18.25", "H -7.56 3.20 20.50", "H -8.46 1.75 20.98", "H -9.81 4.46 20.27", "H -10.41 2.26 22.35", "H -11.34 3.85 22.07", "O -8.14 -3.19 9.76", "P -8.43 -4.58 10.35", "O -9.63 -5.32 9.79", "O -7.11 -5.49 10.16", "C -8.65 -4.29 12.10", "C -9.86 -3.39 12.39", "C -9.84 -2.93 13.84", "C -10.98 -2.00 14.23", "C -10.88 -1.56 15.69", "C -12.01 -0.64 16.16", "C -11.86 -0.23 17.62", "C -12.99 0.68 18.11", "C -12.82 1.11 19.57", "C -13.89 2.05 20.03", "C -14.61 1.92 21.15", "H -7.34 -6.48 10.12", "H -7.72 -3.82 12.45", "H -8.74 -5.26 12.62", "H -9.85 -2.51 11.71", "H -10.79 -3.94 12.15", "H -9.85 -3.82 14.51", "H -8.88 -2.43 14.05", "H -10.99 -1.11 13.57", "H -11.95 -2.51 14.07", "H -10.85 -2.46 16.34", "H -9.91 -1.06 15.85", "H -12.98 -1.15 16.01", "H -12.04 0.26 15.52", "H -11.81 -1.13 18.26", "H -10.89 0.29 17.76", "H -13.96 0.16 17.99", "H -13.04 1.58 17.47", "H -11.84 1.62 19.68", "H -12.78 0.23 20.23", "H -14.08 2.91 19.38", "H -14.46 1.07 21.83", "H -15.37 2.65 21.43"]}, "run_times": ["rev-vdW-DF2 relaxation of a molecule in VASP, with the learned potential PET-MAD-S choosing the steps, 3 runs (38 atoms): 414 to 546 s each on 32 vCPUs (AMD EPYC, Intel Xeon).", "single points of a molecule in VASP, in rev-vdW-DF2, optB88-vdW, BEEF-vdW (38 atoms): 464 s on 32 vCPUs (AMD EPYC).", "single points of a molecule in VASP, in r²SCAN+rVV10 (38 atoms): 563 s on 32 vCPUs (AMD EPYC).", "rev-vdW-DF2 relaxation of a molecule in VASP, with the learned potential PET-MAD-S choosing the steps (2 atoms): 160 s on 8 vCPUs (AMD EPYC).", "single points of a molecule in VASP, in rev-vdW-DF2, optB88-vdW, BEEF-vdW (2 atoms): 206 s on 8 vCPUs (AMD EPYC).", "single points of a molecule in VASP, in r²SCAN+rVV10 (2 atoms): 183 s on 8 vCPUs (AMD EPYC).", "search over packings with the learned potential PET-MAD-S and D3, 12 runs (24 to 53 atoms): 130 to 393 s each on 16 vCPUs (AMD EPYC, Intel Xeon).", "rev-vdW-DF2 relaxation in VASP, with the learned potential PET-MAD-S choosing the steps, 10 runs (12 to 49 atoms): 478 to 4,512 s each on 16 vCPUs (AMD EPYC, Intel Xeon).", "single points in VASP, in rev-vdW-DF2, optB88-vdW, BEEF-vdW, 5 runs (12 to 49 atoms): 1,481 to 3,554 s each on 16 vCPUs (AMD EPYC).", "single points in VASP, in r²SCAN+rVV10, 6 runs (12 to 102 atoms): 1,293 to 10,158 s each on 32 vCPUs (AMD EPYC, Intel Xeon).", "single points in VASP, in rev-vdW-DF2, with spin (49 atoms): 1,587 s on 16 vCPUs (AMD EPYC).", "search over packings with the learned potential PET-MAD-S and D3, 6 runs (52 to 102 atoms): 303 to 901 s each on 32 vCPUs (AMD EPYC).", "rev-vdW-DF2 relaxation in VASP, with the learned potential PET-MAD-S choosing the steps, 7 runs (53 to 102 atoms): 529 to 3,400 s each on 32 vCPUs (AMD EPYC, Intel Xeon).", "single points in VASP, in rev-vdW-DF2, optB88-vdW, BEEF-vdW, 3 runs (53 to 102 atoms): 1,543 to 2,706 s each on 32 vCPUs (AMD EPYC, Intel Xeon).", "single points in VASP, in rev-vdW-DF2, with spin, 2 runs (53 to 102 atoms): 626 to 1,128 s each on 32 vCPUs (AMD EPYC)."]}